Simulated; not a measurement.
{"formula": "FrAlS2", "space_group": "C2/c", "property": "band gap", "method": {"name": "HSE06, without phonons or spin–orbit coupling, but for the values that name the coupling", "program": "dft", "known_error": "In our tests on crystals other than halides to which it gave 4 to 6 eV, HSE06 missed 14 measured band gaps by 0.4 eV on average, nearly always too narrow, and 28 edges of absorption by as much, either way."}, "notes": ["HSE06's band edges were sought on its k-mesh, at points where the ground state's bands lie at or near their edges, and where its own levels pointed to a narrower gap. So a place that symmetry doesn't fix is usually taken from those bands, and is only rough.", "The change that spin–orbit coupling makes to the gap is from HSE06 made self-consistent with it.", "Coordinates of k are in the reciprocal axes of the conventional cell.", "The remaining notes are on the crystal's structure and ground state.", "Nearly all the compounds of Fr from which the hull is built are copies of like elements' compounds, so a missing competing phase is likelier than usual."], "values": {"band_gap_eV": 4.32, "gap_type": "indirect, but nearly direct", "valence_top_at": "near k = (0, 0.52, 0)", "conduction_bottom_at": "Γ", "least_direct_gap_eV": 4.34, "least_direct_gap_at": "Γ", "band_gap_with_spin_orbit_eV": 4.32, "least_direct_gap_with_spin_orbit_eV": 4.33}, "structure": {"cell": {"a": 7.492, "b": 12.45, "c": 5.795, "beta": 112.42}, "sites": [["Fr", "4e", 0, 0.1474, 0.25], ["Al", "4e", 0, 0.5022, 0.25], ["S", "8f", 0.1773, 0.4024, 0.091]], "relaxed_in": "r²SCAN+rVV10", "starting_structure": "a guess, made by putting other elements into another crystal's structure, with its cell estimated from like compounds, by learned potentials and a fit to DFT's volumes"}, "ground_state": {"method": "r²SCAN+rVV10", "program": "dft", "energy_above_hull_meV_per_atom": 0, "band_gap_eV": 3.81, "band_gap_with_spin_orbit_eV": 3.81, "magnetic_order": "none"}, "notes_on_the_results": {"notes": ["At their nearest, the two edges' k-points lie 0.26 Å⁻¹ apart."]}, "run_times": {"this_property": ["HSE06 single point with band energies, 2 runs (8 atoms): 12 s (24 k-points, bands at 4 k-points) and 13 s (20 k-points, bands at 1 k-point) on 16 vCPUs (Intel Xeon).", "HSE06+SOC single point with band energies (8 atoms, 20 k-points, bands at 1 k-point): 4.3 min on 32 vCPUs (Intel Xeon).", "Together these used 2.4 vCPU-hours."]}}